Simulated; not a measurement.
{"formula": "Ba2LuTcO6", "space_group": "Fm-3m", "property": "magnetic ground state among collinear orders", "method": {"name": "r²SCAN", "program": "dft", "known_error": "On oxides and halides that come out as metals without a U in our tests, it told rightly whether a magnet has a net moment or is an antiferromagnet in 25 of 44, and gave moments to 32 of 38 that have no magnetic order. Its competing phases and elements may have used any of our builds. Put on one zero, their energies agreed within 0.13 meV per atom in nine of ten, but about one magnetic run in fifty ended in another state."}, "notes": ["The moments are spins alone, and a site's is that within a sphere whose radius is about 0.4 of its atom's shortest bond. That holds only a third to three quarters of a 4d or 5d ion's spin.", "The polarisation is averaged over about 0.1 eV.", "Without a U, r²SCAN can turn an insulating oxide or halide with moments into a metal.", "r²SCAN can give a metal moments that are too large, or that the real one lacks, and can choose the wrong order."], "caution": "Some of these results are doubtful; see the notes after them.", "values": {"magnetic_order": "ferromagnetic", "kind_of_order_is_decided_in_this_method": true, "net_moment_μB_per_formula_unit": 2.0, "magnetisation_T": 0.16, "site_moments_μB": {"Tc": 1.14, "O": 0.03}, "spin_polarisation_at_fermi_level_percent": 100, "whole_band_gap_of_the_insulating_spin_eV": 2.42, "list_of_orders": [{"order": "parallel spins", "energy_meV_per_magnetic_atom": 0}, {"order": "spins opposed in 1/4 of the Tc–Tc pairs at 5.87 Å", "energy_meV_per_magnetic_atom": 7.2}, {"order": "spins opposed in half of the Tc–Tc pairs at 5.87 Å", "energy_meV_per_magnetic_atom": 13.5}, {"order": "spins opposed in 2/3 of the Tc–Tc pairs at 5.87 Å", "energy_meV_per_magnetic_atom": 43}]}, "structure": {"cell": {"a": 8.297}, "sites": [["Ba", "8c", 0.25, 0.25, 0.25], ["Lu", "4a", 0, 0, 0], ["Tc", "4b", 0.5, 0.5, 0.5], ["O", "24e", 0.2632, 0, 0]], "relaxed_in": "r²SCAN", "starting_structure": "a guess, made by putting other elements into another crystal's structure, and relaxing or resizing it with learned potentials"}, "ground_state": {"method": "r²SCAN", "program": "dft", "energy_above_hull_meV_per_atom": 0}, "notes_on_the_results": {"notes": ["By their coarse meshes of k-points, the list's energies can be several meV off.", "This is the lowest state found from nine collinear starts. The list's distances and energies, per Tc, are from rougher runs with fewer k-points, on the structure relaxed from parallel spins. An order that turns over less often, as with two layers up and two down, or unevenly, as with one spin in four, lies closer to parallel spins, at +7.2 meV per Tc in the rougher runs, but isn't counted as the best other state. The list leaves out the state without moments, which lies at +474.", "The Tc ions lie on a symmetry axis and, by a rough count from the net moment, may have their d level partly filled. Uniform strains that split it led to no clearly lower state, but no run started from a Jahn–Teller distortion that alternates from ion to ion. So r²SCAN could have missed a gap that needs such a distortion, or an order of the orbitals or charges.", "It is a half-metal, with its gap in the minority spin."]}}